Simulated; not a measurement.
{"formula": "Fr2LiCmI6", "space_group": "Fm-3m", "property": "magnetic ground state among collinear orders", "method": {"name": "r²SCAN+rVV10", "program": "dft", "known_error": "On compounds of Ce, Yb and the actinides in our tests, it told rightly whether a magnet has a net moment or is an antiferromagnet in 29 of 41, and gave moments to 30 of 43 that have no magnetic order."}, "notes": ["The moments are spins alone, and a site's is that within a sphere whose radius is about 0.4 of its atom's shortest bond.", "The values with spin–orbit coupling rest on a further run, with no atom moved and the spins started along c. All the others leave it out.", "Nearly all the compounds of Cm and Fr from which the hull is built are copies of like elements' compounds, so a missing competing phase is likelier than usual.", "The gap of a halide in r²SCAN+rVV10 is typically 25 to 35% too narrow, by our tests.", "With spin–orbit coupling a gap in r²SCAN+rVV10 is usually too narrow, so it needn't be nearer the real one than the gap without."], "caution": "Some of these results are doubtful; see the notes after them.", "structure": {"cell": {"a": 11.983}, "sites": [["Fr", "8c", 0.25, 0.25, 0.25], ["Li", "4a", 0, 0, 0], ["Cm", "4b", 0.5, 0.5, 0.5], ["I", "24e", 0.2455, 0, 0]], "relaxed_in": "r²SCAN+rVV10", "starting_structure": "a guess, made by putting other elements into another crystal's structure, with its cell estimated from like compounds, by learned potentials and a fit to DFT's volumes"}, "values": {"magnetic_order": "antiferromagnetic", "kind_of_order_is_decided_in_this_method": false, "net_moment_μB_per_formula_unit": 0.0, "site_moments_μB": {"Cm": [6.8, -6.8]}, "with_spin_orbit": {"sizes_of_spin_moments_μB": {"Cm": 6.64}}, "without_it_on_the_same_k_points": {"sizes_of_spin_moments_μB": {"Cm": 6.8}}, "list_of_orders": [{"order": "the ground state's order (spins opposed in 2/3 of the Cm–Cm pairs at 8.47 Å)", "energy_meV_per_magnetic_atom": -0.5}, {"order": "spins opposed in half of the Cm–Cm pairs at 8.47 Å", "energy_meV_per_magnetic_atom": -0.3}, {"order": "parallel spins", "energy_meV_per_magnetic_atom": 0}]}, "ground_state": {"method": "r²SCAN+rVV10", "program": "dft", "energy_above_hull_meV_per_atom": 0}, "notes_on_the_results": {"notes": ["By their coarse meshes of k-points, the list's energies can be several meV off.", "The magnetic order is undecided, since the lowest states are too close to rank with confidence. One of them has a net moment of 7.0 μB per formula unit, and the values are for another. Spins are opposed in 2/3 of the Cm–Cm pairs at 8.47 Å and in none at 11.98 Å. The spins form alternating (100) layers, 6.0 Å apart. With its spins parallel, the net moment is 7.00 μB per formula unit, which counts the spin outside the spheres too. The spins lie 8.5 Å or more apart and hardly couple, so they would be paramagnetic at all but the lowest temperatures.", "This is the lowest state found from three collinear starts. The list's distances and energies, per Cm, are from rougher runs with fewer k-points, on the structure relaxed from parallel spins. With the full k-points, and relaxed only where that promised a gain, this state lies 0.3 meV per Cm below parallel spins. Relaxing this order promised next to no gain, so its structure is the one to which the parallel start relaxed.", "The ground state's band edges weren't searched for again with spin–orbit coupling, so its gap with that may be too wide."]}}